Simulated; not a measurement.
{"formula": "Ag2P2O5F2", "space_group": "C2/c", "property": "orbital make-up of the electronic states", "method": {"name": "r²SCAN+rVV10, with Löwdin's projections of the states", "program": "our DFT code", "known_error": "In our tests on 61 crystals, our DFT code and VASP agreed within 0.05 eV on a centre and 1 point on a share nine times in ten, but another choice of orbitals often changes a share by 10 to 60% of itself, and typically moves a centre by 0.1 eV, or by 0.3 for an early metal's d and 0.7 for a metal's p."}, "notes": ["Our DFT code projects the states on free atoms' orbitals, made orthogonal by Löwdin's method, and our own script averages over energy, so counts and shares are approximate.", "A shell's centre is the mean energy of the middle 80% of its filled states, over all its element's atoms, and its marks are the means around their 10% and 90% points. Its count includes its share of the bonds, so a formally empty shell has one too.", "What a shell has below the lowest energy that is counted, as in the 2s bands of N, O and F, is left out, so its count can be short.", "Energies are from the valence-band top, and states are counted down to −12 eV. A shell may have gaps between its marks, so its centre is a mean and needn't be a level. Weight in a distant band can pull a mark far out, and the centre too.", "The shares of the highest filled and the lowest empty state are means over any states that are degenerate with them. Those within 0.3 eV can differ, since a flatter band nearby can outweigh that state.", "The remaining notes are on the crystal's structure and ground state.", "r²SCAN+rVV10 puts Cu's and Ag's filled d levels too high, so such a compound's gap is typically 0.8 to 1.5 eV too narrow, and can close."], "caution": "Some of these results are doubtful; see the notes after them.", "values": {"filled_shells": {"Ag 4d": {"electrons_per_atom": 9.9, "centre_eV": -1.08, "lower_mark_eV": -2.7, "upper_mark_eV": -0.3}, "P 3p": {"electrons_per_atom": 1.0, "centre_eV": -6.68, "lower_mark_eV": -9.7, "upper_mark_eV": -3.0}, "O 2p": {"electrons_per_atom": 4.9, "centre_eV": -4.31, "lower_mark_eV": -7.4, "upper_mark_eV": -1.7}, "F 2p": {"electrons_per_atom": 5.4, "centre_eV": -6.81, "lower_mark_eV": -9.4, "upper_mark_eV": -4.6}}, "shares_within_0.3_eV_of_the_valence_band_top_percent": {"Ag 4d": 73, "O 2p": 23, "P 3p": 1, "the rest": 2}, "shares_within_0.3_eV_of_the_conduction_band_bottom_percent": {"O 2p": 3, "F 2p": 1, "Ag 4d": 1, "the rest": 95}, "shares_of_the_highest_filled_state_percent": {"Ag 4d": 68, "O 2p": 30, "the rest": 2}, "shares_of_the_lowest_empty_state_percent": {"O 2p": 2, "Ag 4d": 1, "F 2p": 1, "the rest": 97}}, "structure": {"cell": {"a": 11.863, "b": 7.425, "c": 6.522, "beta": 90.94}, "sites": [["Ag", "8f", 0.1389, 0.1289, 0.3741], ["P", "8f", 0.1043, 0.2924, 0.8688], ["O", "4e", 0, 0.6158, 0.25], ["O", "8f", 0.0628, 0.177, 0.0388], ["O", "8f", 0.1864, 0.2136, 0.7233], ["F", "8f", 0.1559, 0.4684, 0.9595]], "relaxed_in": "r²SCAN+rVV10", "starting_structure": "a guess, made by putting other elements into another crystal's structure, and relaxing or resizing it with learned potentials"}, "ground_state": {"method": "r²SCAN+rVV10", "program": "our DFT code", "energy_above_hull_meV_per_atom": 2, "magnetic_order": "none"}, "notes_on_the_results": {"notes": ["The rest of the states lies in shells that aren't named, such as most elements' outer s, or in no orbital, as between the atoms. At the conduction-band bottom it is so large that the named shells are a poor description. Most metals' empty p shells aren't projected on, so their neighbours' counts and shares take in part of that weight."]}, "run_times": {"this_property": ["Our DFT code, r²SCAN+rVV10 single point with density of states (22 atoms, 4×4×4 k-mesh, 9×9×9 k-mesh for the density of states): 51 s on 16 vCPUs (AMD EPYC)."]}}